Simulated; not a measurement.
{"formula": "FrCuF3", "space_group": "P4/mbm", "property": "refractive index and optical absorption", "method": {"name": "r²SCAN by independent particles, moved to HSE06's gap, without excitons, local fields, phonons or spin–orbit coupling", "program": "dft", "known_error": "We have no test on magnets, and in our tests on 54 other crystals with direct gaps over 1.2 eV, it missed the refractive index measured below the gap by 3% on average."}, "notes": ["The onsets share the error of HSE06's gap. In our tests on 44 magnetic insulators of 3d metals, HSE06 missed the measured gap, mostly an edge of absorption, by 0.7 eV on average, and was usually too wide.", "The remaining notes are on the crystal's structure and ground state.", "Nearly all the compounds of Fr from which the hull is built are copies of like elements' compounds, so a missing competing phase is likelier than usual.", "r²SCAN can choose the wrong magnetic order, or give one to a crystal that really has none."], "caution": "Some of these results are doubtful; see the notes after them.", "values": {"refractive_index_at_long_wavelengths": 1.62, "electronic_permittivity": 2.62, "refractive_index_at_589_nm": 1.64, "refractive_index_at_589_nm_by_polarisation": {"across c": 1.59, "along c": 1.73}, "birefringence_at_long_wavelengths": 0.121, "birefringence_at_589_nm": 0.143, "abbe_number": 40, "onset_of_direct_absorption_at_1_per_μm_eV": 5.13, "onset_above_band_gap_eV": 0.2, "onset_of_direct_absorption_at_10_per_μm_eV": 5.21, "direct_absorption_at_589_nm_per_μm": 0, "efficiency_of_an_ideal_solar_cell_0.5_μm_thick_by_direct_absorption_percent": 0.0}, "structure": {"cell": {"a": 6.66, "c": 3.947}, "sites": [["Fr", "2a", 0, 0, 0], ["Cu", "2c", 0, 0.5, 0.5], ["F", "2d", 0, 0.5, 0], ["F", "4h", 0.1956, 0.6956, 0.5]], "relaxed_in": "r²SCAN", "starting_structure": "a guess, made by putting other elements into another crystal's structure, with its cell estimated from like compounds, by learned potentials and a fit to DFT's volumes"}, "ground_state": {"method": "r²SCAN", "program": "dft", "energy_above_hull_meV_per_atom": 10, "magnetic_order": "antiferromagnetic"}, "notes_on_the_results": {"notes": ["Every transition is moved up by 2.91 eV, which makes the least direct gap 4.94 eV, as in HSE06. That is also its band gap.", "The transition across r²SCAN's least direct gap is forbidden or nearly so: its Kane energy 2|p|²/m is under 0.01 eV. The first transition at that point whose mean Kane energy is 1 eV or more lies 0.31 eV higher.", "The polarisations' onsets lie close together: their spread, from where one reaches 1 per μm to where all do, is 0.04 eV.", "Up to 12 eV, the mean ε₂, smoothed by 0.1 eV, has peaks of 4.7 at 5.3 eV, 0.44 at 6.3 eV, 0.28 at 7.1 eV and 1.4 at 8.2 eV.", "The shift exceeds the gap that it corrects, so the strength of the absorption near the edge is uncertain. Where that absorption is strong, the index is uncertain too, even at long wavelengths. In a magnet one shift for all transitions is crude, and those within an ion's own shell, which colour many such crystals, are missing.", "The remaining notes are on the crystal's structure and ground state.", "Without a U, the gap in r²SCAN of a compound with moments on an open d shell can be several times too narrow."]}, "run_times": {"this_property": ["HSE06 single point with band energies (20 atoms, 3×3×3 k-mesh, bands at 2 k-points, spin-polarised): 34 s on 32 vCPUs (Intel Xeon).", "r²SCAN single point with independent-particle optics, 2 runs (20 atoms, 108 k-points, spin-polarised): 42 s (1 k-point for the optics, 31 empty bands) and 8.2 min (70 empty bands, k·p interpolation between the k-points) on 16 vCPUs (Intel Xeon).", "Together these used 2.7 vCPU-hours."]}}